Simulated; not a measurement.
{"material": "Pnma LaLuO₃(001) on Pbcn Rh₂S₃(001)", "family": "junctions of semiconductors and insulators", "design": {"substrate": "Rh2S3", "film": "LaLuO3", "fit": 1}, "method": "One abrupt interface between two stoichiometric slabs in vacuum, at 0 K, with the film strained to the substrate. Indices are on the axes of each space group's standard setting. Each crystal was relaxed beforehand in r²SCAN+rVV10 in VASP. The learned potential PET-MAD ranked its faces and endings, and with D3 chose the arrangement, and but for magnetic metals and some other magnets set the film's thinning and inner displacements and each slab's far face, which DFT holds as they are. r²SCAN+rVV10 in our DFT code (PAW, 480 eV, dipole correction) relaxed up to 6 Å on each side of the interface, and the same atoms of each slab alone, for up to three pairs of endings. The values are those of the pair with the highest work of separation less the cost of its two cuts, which is the potential's less what the bare slabs gain in DFT. Band edges are those of the unstrained bulk crystals in HSE06, plus any spin–orbit shift from r²SCAN in VASP, lined up by the atoms' potentials in each slab's middle, and followed to the interface along any field there.", "check_against_measurements": {"summary": "The valence offsets were compared with published measurements on 103 pairs, whatever face was measured, and the conduction offsets on 40, many of them derived from measured gaps. They were 0.91 and 0.93 eV off (root mean square). Half of the valence offsets were within 0.38 eV, but 19 missed by over 1 eV, and the worst by 3.9 eV. Sorted afterwards, those with a face that is said to be made neutral by a partly filled plane, or with a warning of a field, did no better than predicting no change, and those with a gap of over 6 eV were about 1.2 eV off. The work and the dipole are unchecked. About a fifth of the library was added after this comparison: most of its magnets, ordered alloys and semimetals, every crystal of over 24 atoms, and those with Pr, Nd or a noble gas.", "properties": {"valence offset": {"bar": "missed, with a mean error in a change of 0.92 eV, against a bar of 0.35 and 1.76 for predicting no change", "least_change_taken_as_resolved": "0.95 eV"}, "conduction offset": {"bar": "missed, with a mean error in a change of 0.70 eV, against a bar of 0.35 and 1.42 for predicting no change", "least_change_taken_as_resolved": "0.95 eV"}}}, "known_limit": "Where our DFT code holds a lanthanide's 4f shell in the core, it uses pslibrary's PAW files with an added f projector. That projector was set by agreement with VASP, so a repeat in VASP isn't wholly independent.", "warnings": ["The 4f electrons of Lu are held in the core, as for a trivalent atom, by pslibrary's PAW files with an added f projector that was set by agreement with VASP.", "Nothing tests how far the two crystals would react in time, or whether this interface could be grown. Other faces, endings or oxygen contents can give very different values."], "caution": "Some of these results are doubtful; see the notes after them.", "substrate": {"formula": "Rh2S3", "space_group": "Pbcn", "lattice_lengths_A": [8.486, 5.989, 6.145], "face": "(001)", "cells_in_the_ending": 1, "outer_planes_before_relaxing": "S, S₂ at 0.9 Å, Rh₂ at 1.3 Å, Rh₂ at 1.7 Å (the cut goes through a plane of S₂, and leaves it partly filled, with S)", "on_the_relaxed_bare_face": "each element's outermost atom lies at a depth of 0.0 Å for S and 1.3 Å for Rh", "hse06_gap_eV": 1.14, "r2scan_rvv10_gap_without_spin_orbit_coupling_eV": 0.46, "spin_orbit_coupling_included": true, "bare_ionisation_energy_eV": 6.29, "bare_electron_affinity_eV": 5.15}, "film": {"formula": "LaLuO3", "space_group": "Pnma", "lattice_lengths_A": [5.956, 8.295, 5.778], "face": "(001)", "cells_in_the_ending": 1, "outer_planes_before_relaxing": "O₂, O at 0.5 Å, La₂Lu₂ at 1.1 Å, O at 1.8 Å", "on_the_relaxed_bare_face": "each element's outermost atom lies at a depth of 0.0 Å for O, 0.5 Å for La and 0.8 Å for Lu", "note": "The lattice lengths are the unstrained crystal's, and the bare levels the strained film's.", "hse06_gap_eV": 6.56, "r2scan_rvv10_gap_without_spin_orbit_coupling_eV": 5.11, "spin_orbit_coupling_included": true, "bare_ionisation_energy_eV": 6.17, "bare_electron_affinity_eV": -0.38}, "fit": "1 cell of LaLuO₃(001) on 1 of Rh₂S₃(001), with [100] along [010], in 50.8 Å² and 150 atoms; the film is strained by +2.3% and +0.6% in the plane and −1.1% along its normal", "values": {"valence_offset_eV": -1.91, "conduction_offset_eV": 3.5, "work_of_separation_J_per_m2": 1.75, "shortest_distance_across_A": 2.08, "interface_dipole_eV": -2.03, "alignment": "straddling (type I), with the lower conduction edge in Rh₂S₃ and the higher valence edge in Rh₂S₃"}, "standard_errors": {}, "definitions": {"valence_offset_eV": "The film's valence edge less the substrate's.", "conduction_offset_eV": "The film's conduction edge less the substrate's.", "work_of_separation_J_per_m2": "The energy to part the interface into two relaxed slabs, with the film still strained.", "shortest_distance_across_A": "The shortest distance between an atom of the substrate and one of the film.", "interface_dipole_eV": "How far joining raises the film's levels against the substrate's, from where a common vacuum level puts them."}, "search": ["the learned potential PET-MAD, with D3's dispersion, relaxed 32 placings, and has a work of separation of 1.74 J/m² for this one", "Rh₂S₃ ends, before relaxing and in one cell of its face, in S, S₂ at 0.9 Å, Rh₂ at 1.3 Å, Rh₂ at 1.7 Å (the cut goes through a plane of S₂, and leaves it partly filled, with S)", "LaLuO₃ ends, before relaxing and in one cell of its face, in O₂, O at 0.5 Å, La₂Lu₂ at 1.1 Å, O at 1.8 Å"], "other_endings": [], "bonding": "shortest distance across 2.08 Å (O–Rh, the film's atom first); contacts within 1.17 times their covalent radii and 0.7 Å of both atoms' shortest: O–Rh 5.9 per nm² at 2.08–2.22 Å, Lu–S 3.9 per nm² at 2.62–2.80 Å, La–S 7.9 per nm² at 2.88–3.39 Å", "structure": {"cell_A": [[5.989, 0.0, 0.0], [0.0, 8.486, 0.0], [0.0, 0.0, 57.6]], "symbols": "S S S Rh Rh Rh Rh S S S S S S Rh Rh Rh Rh S S S S S S Rh Rh Rh Rh S S S S S S Rh Rh Rh Rh S S S S S S Rh Rh Rh Rh S S S S S S Rh Rh Rh Rh S S S S S S Rh Rh Rh Rh S S S S S S Rh Rh Rh Rh S S S O O O La Lu Lu La O O O O O O La Lu Lu La O O O O O O La Lu Lu La O O O O O O La Lu Lu La O O O O O O La Lu Lu La O O O O O O La Lu Lu La O O O O O O La Lu Lu La O O O", "substrate_atoms": 80, "positions_from_the_learned_potential_A": [[2.41, 7.35, 6.85], [5.19, 1.23, 7.6], [2.22, 2.95, 7.59], [1.47, 5.39, 8.12], [4.35, 7.5, 8.14], [4.33, 3.21, 8.47], [1.33, 0.87, 8.45], [0.51, 7.24, 8.99], [3.63, 5.44, 8.89], [3.2, 0.02, 9.75], [0.25, 4.18, 9.64], [3.64, 2.95, 10.65], [0.64, 1.3, 10.63], [1.46, 7.57, 11.11], [4.47, 5.13, 11.08], [4.48, 0.9, 11.46], [1.49, 3.33, 11.44], [2.31, 5.52, 11.92], [5.3, 7.19, 11.93], [2.71, 0.0, 12.8], [5.7, 4.24, 12.8], [5.34, 1.29, 13.68], [2.34, 2.96, 13.68], [1.51, 5.15, 14.13], [4.5, 7.58, 14.13], [4.48, 3.34, 14.53], [1.49, 0.91, 14.53], [0.65, 7.2, 14.99], [3.65, 5.53, 14.99], [3.28, 0.0, 15.87], [0.29, 4.24, 15.87], [3.65, 2.96, 16.75], [0.65, 1.29, 16.75], [1.49, 7.58, 17.2], [4.48, 5.15, 17.2], [4.5, 0.91, 17.61], [1.51, 3.34, 17.61], [2.34, 5.53, 18.06], [5.34, 7.2, 18.06], [2.71, 0.0, 18.94], [5.7, 4.24, 18.94], [5.34, 1.29, 19.82], [2.34, 2.96, 19.82], [1.51, 5.15, 20.28], [4.5, 7.58, 20.28], [4.48, 3.34, 20.68], [1.49, 0.91, 20.68], [0.65, 7.2, 21.13], [3.65, 5.53, 21.13], [3.28, 0.0, 22.01], [0.29, 4.24, 22.01], [3.65, 2.96, 22.89], [0.65, 1.29, 22.89], [1.49, 7.58, 23.35], [4.48, 5.15, 23.35], [4.5, 0.91, 23.75], [1.51, 3.34, 23.75], [2.34, 5.53, 24.2], [5.34, 7.2, 24.2], [2.71, 0.0, 25.09], [5.7, 4.24, 25.09], [5.33, 1.27, 25.96], [2.32, 2.94, 25.95], [1.51, 5.15, 26.4], [4.5, 7.57, 26.43], [4.48, 3.29, 26.77], [1.48, 0.89, 26.82], [0.69, 7.2, 27.29], [3.66, 5.51, 27.17], [3.25, 8.45, 28.18], [0.29, 4.2, 28.08], [3.57, 2.88, 28.95], [0.53, 1.24, 29.14], [1.42, 7.53, 29.5], [4.43, 5.08, 29.3], [4.36, 0.85, 29.87], [1.43, 3.36, 29.84], [2.35, 5.49, 30.12], [5.23, 7.12, 30.29], [5.59, 4.12, 31.06], [0.15, 7.77, 50.75], [0.15, 3.16, 50.75], [4.45, 5.47, 50.18], [1.18, 1.23, 50.04], [4.19, 3.35, 49.87], [4.19, 7.58, 49.86], [0.83, 5.47, 50.17], [3.63, 1.23, 49.69], [2.23, 7.0, 48.86], [2.23, 3.94, 48.86], [5.0, 7.33, 47.98], [5.0, 3.6, 47.98], [0.74, 1.23, 47.8], [3.66, 5.47, 47.26], [1.01, 3.36, 47.12], [1.01, 7.58, 47.12], [4.32, 1.23, 46.95], [1.27, 5.47, 46.44], [2.75, 8.19, 45.93], [2.75, 2.75, 45.93], [5.79, 8.16, 45.37], [5.79, 2.78, 45.37], [4.28, 5.47, 44.9], [1.3, 1.23, 44.34], [4.0, 3.35, 44.23], [4.0, 7.59, 44.23], [0.71, 5.47, 44.12], [3.72, 1.23, 43.56], [2.22, 7.02, 43.09], [2.22, 3.92, 43.09], [5.21, 7.02, 42.51], [5.21, 3.92, 42.52], [0.72, 1.23, 42.04], [3.7, 5.47, 41.48], [1.01, 3.35, 41.38], [1.01, 7.59, 41.37], [4.3, 1.23, 41.27], [1.29, 5.47, 40.71], [2.79, 8.16, 40.23], [2.79, 2.78, 40.24], [5.79, 8.16, 39.66], [5.79, 2.78, 39.65], [4.28, 5.47, 39.19], [1.3, 1.23, 38.63], [4.0, 3.35, 38.52], [4.0, 7.59, 38.52], [0.71, 5.47, 38.41], [3.72, 1.23, 37.85], [2.22, 7.02, 37.38], [2.22, 3.92, 37.38], [5.22, 7.06, 36.79], [5.25, 3.94, 36.84], [0.73, 1.19, 36.37], [3.69, 5.46, 35.73], [1.01, 3.31, 35.62], [1.03, 7.62, 35.63], [4.31, 1.19, 35.57], [1.28, 5.45, 35.03], [2.95, 8.0, 34.58], [2.95, 2.88, 34.73], [5.9, 7.83, 33.77], [5.7, 2.63, 34.05], [3.71, 5.48, 33.3], [0.79, 1.25, 32.33], [3.91, 3.28, 32.87], [3.96, 7.64, 32.72], [1.2, 5.81, 32.73], [4.42, 1.2, 32.04], [2.05, 7.8, 31.7], [2.09, 3.11, 31.86]], "relaxed_positions_A": [[2.41, 7.35, 6.85], [5.19, 1.23, 7.6], [2.22, 2.95, 7.59], [1.47, 5.39, 8.12], [4.35, 7.5, 8.14], [4.33, 3.21, 8.47], [1.33, 0.87, 8.45], [0.51, 7.24, 8.99], [3.63, 5.44, 8.89], [3.2, 0.02, 9.75], [0.25, 4.18, 9.64], [3.64, 2.95, 10.65], [0.64, 1.3, 10.63], [1.46, 7.57, 11.11], [4.47, 5.13, 11.08], [4.48, 0.9, 11.46], [1.49, 3.33, 11.44], [2.31, 5.52, 11.92], [5.3, 7.19, 11.93], [2.71, 0.0, 12.8], [5.7, 4.24, 12.8], [5.34, 1.29, 13.68], [2.34, 2.96, 13.68], [1.51, 5.15, 14.13], [4.5, 7.58, 14.13], [4.48, 3.34, 14.53], [1.49, 0.91, 14.53], [0.65, 7.2, 14.99], [3.65, 5.53, 14.99], [3.28, 0.0, 15.87], [0.29, 4.24, 15.87], [3.65, 2.96, 16.75], [0.65, 1.29, 16.75], [1.49, 7.58, 17.2], [4.48, 5.15, 17.2], [4.5, 0.91, 17.61], [1.51, 3.34, 17.61], [2.34, 5.53, 18.06], [5.34, 7.2, 18.06], [2.71, 0.0, 18.94], [5.7, 4.24, 18.94], [5.34, 1.29, 19.82], [2.34, 2.96, 19.82], [1.51, 5.15, 20.28], [4.5, 7.58, 20.28], [4.48, 3.34, 20.68], [1.49, 0.91, 20.68], [0.65, 7.2, 21.13], [3.65, 5.53, 21.13], [3.28, 0.0, 22.01], [0.29, 4.24, 22.01], [3.65, 2.96, 22.89], [0.65, 1.29, 22.89], [1.49, 7.58, 23.35], [4.48, 5.15, 23.35], [4.5, 0.91, 23.75], [1.51, 3.34, 23.75], [2.34, 5.53, 24.2], [5.34, 7.2, 24.2], [2.71, 0.0, 25.09], [5.7, 4.24, 25.09], [5.34, 1.26, 25.97], [2.33, 2.94, 25.95], [1.51, 5.14, 26.41], [4.49, 7.57, 26.44], [4.49, 3.29, 26.78], [1.48, 0.88, 26.84], [0.69, 7.2, 27.33], [3.65, 5.51, 27.2], [3.28, 8.45, 28.2], [0.3, 4.19, 28.1], [3.6, 2.88, 28.98], [0.56, 1.23, 29.16], [1.45, 7.53, 29.55], [4.44, 5.07, 29.34], [4.4, 0.84, 29.9], [1.44, 3.34, 29.86], [2.36, 5.47, 30.2], [5.27, 7.11, 30.33], [5.65, 4.15, 31.09], [0.14, 7.79, 50.77], [0.14, 3.18, 50.77], [4.44, 5.48, 50.21], [1.16, 1.24, 50.07], [4.17, 3.37, 49.89], [4.17, 7.6, 49.89], [0.81, 5.49, 50.19], [3.61, 1.24, 49.71], [2.22, 7.01, 48.88], [2.22, 3.95, 48.88], [4.99, 7.35, 48.01], [4.99, 3.62, 48.01], [0.72, 1.24, 47.82], [3.64, 5.48, 47.28], [1.0, 3.38, 47.15], [1.0, 7.59, 47.15], [4.31, 1.24, 46.98], [1.25, 5.49, 46.47], [2.73, 8.2, 45.95], [2.73, 2.77, 45.95], [5.77, 8.18, 45.4], [5.77, 2.8, 45.4], [4.27, 5.49, 44.93], [1.29, 1.24, 44.37], [3.98, 3.36, 44.26], [3.98, 7.61, 44.26], [0.69, 5.49, 44.15], [3.7, 1.24, 43.59], [2.2, 7.04, 43.12], [2.2, 3.94, 43.12], [5.19, 7.04, 42.54], [5.2, 3.94, 42.54], [0.71, 1.24, 42.07], [3.69, 5.48, 41.51], [0.99, 3.36, 41.4], [0.99, 7.61, 41.4], [4.28, 1.24, 41.29], [1.27, 5.49, 40.73], [2.77, 8.18, 40.26], [2.78, 2.79, 40.26], [5.77, 8.18, 39.68], [5.77, 2.8, 39.68], [4.27, 5.49, 39.21], [1.29, 1.24, 38.65], [3.98, 3.36, 38.54], [3.98, 7.61, 38.54], [0.69, 5.49, 38.43], [3.7, 1.24, 37.87], [2.2, 7.04, 37.4], [2.2, 3.94, 37.4], [5.18, 7.09, 36.8], [5.2, 3.93, 36.85], [0.72, 1.21, 36.36], [3.68, 5.48, 35.76], [0.98, 3.33, 35.67], [1.01, 7.64, 35.69], [4.25, 1.23, 35.61], [1.26, 5.47, 35.09], [2.87, 8.04, 34.53], [2.82, 2.82, 34.62], [5.88, 7.81, 33.81], [5.63, 2.71, 34.11], [3.71, 5.49, 33.31], [0.87, 1.28, 32.54], [3.92, 3.3, 32.87], [3.98, 7.66, 32.76], [1.2, 5.87, 32.81], [4.53, 1.21, 32.04], [2.1, 7.85, 31.66], [2.16, 3.03, 31.78]], "largest_force_eV_per_A": 0.069}, "notes_on_the_results": {"warnings": ["Alone, the slab of Rh₂S₃ has states deep in its gap, as a face that isn't fully reconstructed does. Its bare levels, the dipole and the work may therefore be far from a real surface's, and so may the line-up where the crystals hardly bond."]}, "run_times": ["structure search with the learned potential PET-MAD and D3 (150 atoms): 292 s on 16 vCPUs (AMD EPYC).", "r²SCAN+rVV10 potentials and edges of a bulk crystal in our DFT code (20 atoms): 7 s on 16 vCPUs (AMD EPYC).", "HSE06 band edges of a bulk crystal in our DFT code (20 atoms): 10 s on 60 vCPUs (AMD EPYC).", "r²SCAN+rVV10 potentials and edges of a bulk crystal in our DFT code (20 atoms): 13 s on 16 vCPUs (AMD EPYC).", "HSE06 band edges of a bulk crystal in our DFT code (20 atoms): 108 s on 60 vCPUs (AMD EPYC).", "r²SCAN+rVV10 relaxation of a slab in our DFT code, 3 runs (70 to 150 atoms): 288 to 7,604 s each on 16 vCPUs (Intel Xeon).", "r²SCAN+rVV10 single point of a slab in our DFT code, 2 runs (70 to 150 atoms): 203 to 6,304 s each on 16 vCPUs (Intel Xeon).", "r²SCAN+rVV10 relaxation of a slab in our DFT code (80 atoms): 199 s on 16 vCPUs (Intel Xeon).", "r²SCAN+rVV10 single point of a slab in our DFT code (80 atoms): 89 s on 16 vCPUs (Intel Xeon)."]}